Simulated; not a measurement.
{"series": "Pairs of an interstitial F with a defect on a site of In in bixbyite In2O3, at the charge 0", "what_changes": "the partner", "about": "These values are gathered from the members' own records, and the series may have further members that aren't given here. A pair of members is compared in the methods that have both. The methods disagree on it if two put it in opposite orders, each by more than any stated margin, and it's otherwise too close to tell if one is within that margin. Signs are counted likewise. A percentage is null where the mean size is within the margin. Agreement between methods doesn't show that they're right.", "quantities": [{"quantity": "the relaxation volume, in Å³", "methods_and_checks": ["Plane-wave PAW DFT, from supercells' stresses, with each method on its own lattice. Against measurements, and as a share of their mean size, HSE06 missed the volumes of 12 dopants in Si, Ge, GaAs and diamond by 20% on average, the pressure shifts of 16 levels in Si, Ge, GaAs and InP by 19%, and the traceless dipoles of 6 defects in Si and diamond by 26%, with every clear sign right. Most of those levels' shifts are largely the band's own. No other host was checked, and so no oxide or nitride."], "members": [{"member": "Ga on a site of In", "HSE06": -0.2, "DD-r²SCAN": -0.6, "r²SCAN": -0.9}, {"member": "Ge on a site of In", "HSE06": -4.3, "DD-r²SCAN": -4.7, "r²SCAN": -4.6}, {"member": "Hf on a site of In", "HSE06": 4.9, "DD-r²SCAN": 4.6, "r²SCAN": 4.3}, {"member": "Mo on a site of In", "HSE06": 1.4, "DD-r²SCAN": 1.4, "r²SCAN": 1.4}, {"member": "Sn on a site of In", "HSE06": 4.1, "DD-r²SCAN": 3.7, "r²SCAN": 3.9}, {"member": "Zr on a site of In", "HSE06": 5.4, "DD-r²SCAN": 5.3, "r²SCAN": 5.2}], "agreement": {"margin": 0.7, "all methods": {"on_each_member's_sign": {"agree": 5, "disagree": 0, "too_close_to_tell": 1}, "on_each_pair's_order": {"agree": 13, "disagree": 0, "too_close_to_tell": 2}}, "DD-r²SCAN against HSE06": {"on_each_member's_sign": {"agree": 5, "disagree": 0, "too_close_to_tell": 1}, "on_each_pair's_order": {"agree": 14, "disagree": 0, "too_close_to_tell": 1}, "mean_difference": -0.267, "mean_absolute_difference_as_percent_of_the_mean_size": 7.9, "mean_absolute_difference_in_changes_between_members_as_percent_of_their_mean_size": 4.5}, "r²SCAN against HSE06": {"on_each_member's_sign": {"agree": 5, "disagree": 0, "too_close_to_tell": 1}, "on_each_pair's_order": {"agree": 13, "disagree": 0, "too_close_to_tell": 2}, "mean_difference": -0.333, "mean_absolute_difference_as_percent_of_the_mean_size": 9.9, "mean_absolute_difference_in_changes_between_members_as_percent_of_their_mean_size": 7.2}}}]}